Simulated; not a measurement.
{"formula": "K2LiTiP2", "space_group": "Ibam", "property": "Bader charges", "method": {"name": "r²SCAN, with Bader's analysis of the density", "program": "our DFT code", "known_error": "In our tests on over 100 crystals, our DFT code's and VASP's mean charges of an element differed by 0.01 e in the median, and by about 0.3 e at most, in perchlorates, where our DFT code's match a calculation with all the electrons."}, "notes": ["A Bader charge is not an oxidation state: in a salt it's usually smaller, and in an alloy it also counts how the atoms share the space.", "Our own script averages the atoms' charges, and gives any maximum of the density on a bond between two like atoms of a non-metal or metalloid to those atoms.", "The remaining notes are on the crystal's structure and ground state.", "r²SCAN can choose the wrong magnetic order, or give one to a crystal that really has none."], "caution": "The crystal's structure or ground state is in some doubt; see the notes after the results.", "structure": {"cell": {"a": 6.291, "b": 14.675, "c": 6.199}, "sites": [["K", "8j", 0.2173, 0.1772, 0], ["Li", "4a", 0, 0, 0.25], ["Ti", "4b", 0.5, 0, 0.25], ["P", "8j", 0.2248, 0.4117, 0]], "relaxed_in": "r²SCAN", "starting_structure": "a guess, made by putting other elements into another crystal's structure, and relaxing or resizing it with learned potentials"}, "values": {"mean_charges_e": {"K": 0.75, "Li": 0.87, "Ti": 1.41, "P": -1.89}, "mean_basin_volumes_Å3": {"K": 22.8, "Li": 3.9, "Ti": 12.1, "P": 40.8}}, "ground_state": {"method": "r²SCAN", "program": "our DFT code", "energy_above_hull_meV_per_atom": 0, "magnetic_order": "antiferromagnetic", "kind_of_order_is_decided_in_this_method": false}, "notes_on_the_results": {"notes": ["The remaining notes are on the crystal's structure and ground state.", "The magnetic order is undecided, since the lowest states are too close to rank with confidence.", "Without a U, the gap in r²SCAN of a compound with moments on an open d shell can be several times too narrow."]}, "run_times": {"this_property": ["Our DFT code, r²SCAN single point with Bader charges (24 atoms, 108 k-points, spin-polarised): 40 s on 16 vCPUs (Intel Xeon)."]}}